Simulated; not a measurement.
{"material": "Pmmn CuTe(001) on Fm-3m HoN(100)", "family": "metals on semiconductors and insulators", "design": {"substrate": "HoN", "film": "CuTe", "fit": 1}, "method": "One abrupt interface between two stoichiometric slabs in vacuum, at 0 K, with the film strained to the substrate. Indices are on the axes of each space group's standard setting. Each crystal was relaxed beforehand in r²SCAN+rVV10 in VASP. The learned potential PET-MAD ranked its faces and endings, and with D3 chose the arrangement, and but for magnetic metals and some other magnets set the film's thinning and inner displacements and each slab's far face, which DFT holds as they are. r²SCAN+rVV10 in our DFT code (PAW, 480 eV, dipole correction) relaxed up to 6 Å on each side of the interface, and the same atoms of each slab alone, for up to three pairs of endings. The values are those of the pair with the highest work of separation less the cost of its two cuts, which is the potential's less what the bare slabs gain in DFT. Band edges are those of the unstrained bulk crystals in HSE06, plus any spin–orbit shift from r²SCAN in VASP, lined up by the atoms' potentials in each slab's middle, and followed to the interface along any field there.", "check_against_measurements": {"summary": "The barriers were compared with published measurements on 249 pairs, whatever face was measured and with a pair's two barriers related by its measured gap, and were 0.45 eV off for electrons and 0.53 for holes (root mean square), with the largest misses on wide gaps. Their differences between two substrates under one metal beat predicting none, though for electrons only narrowly without the gaps of over 5 eV, but those between two metals on one substrate didn't: they were 0.44 eV off against 0.38, though 70% of those measured at 0.2 eV or more had the right sign. The works were compared with those of 62 pairs, mostly from liquid drops on ceramics or glass and then raised by 28% (the median by which the solid metals' calculated surface energies exceed their liquids' measured surface tensions), and were 0.76 J/m² too high on average, most of all on nitrides, SiC and diamond, and their differences were worse than predicting none (1.04 against 0.54 J/m²). The dipole is unchecked. Where two metals' barriers were calculated to differ by 0.65 eV or more, the measured difference was typically a third of that, so a ranking of metals is the calculation's, and may not hold in real contacts. The 25 electron barriers that were calculated at 0.6 eV or less, with 1.5 eV or more for holes, were 0.5 eV too low on average. About a fifth of the library was added after this comparison: most of its magnets, ordered alloys and semimetals, every crystal of over 24 atoms, and those with Pr, Nd or a noble gas. Eleven electron barriers with those metals, seven of them Cr's, were then 0.77 eV off, or 0.43 without Cr on BN, which was 2.2 eV too low. Three more were stopped unfinished.", "properties": {"electron barrier": {"bar": "missed, with an error in a change of substrate of 0.63 eV, against a bar of 0.40 and 1.31 for predicting no change", "least_change_taken_as_resolved": "0.65 eV"}, "hole barrier": {"bar": "missed, with an error in a change of substrate of 0.80 eV, against a bar of 0.40 and 1.71 for predicting no change", "least_change_taken_as_resolved": "0.8 eV"}}, "failed": {"a barrier's change between two metals on one substrate": "an error of 0.44 eV, against a bar of 0.40 and 0.38 for predicting no change", "work of separation": "an error in a change of 1.04 J/m², against a bar of 0.45 and 0.54 for predicting no change"}}, "warnings": ["The 4f electrons of Ho are held in the core, as for a trivalent atom, by pslibrary's PAW files with an added f projector that was set by agreement with VASP.", "Nothing tests how far the two crystals would react in time, or whether this interface could be grown. Other faces, endings or oxygen contents can give very different values."], "caution": "Some of these results are doubtful; see the notes after them.", "substrate": {"formula": "HoN", "space_group": "Fm-3m", "lattice_lengths_A": [4.844, 4.844, 4.844], "face": "(100)", "cells_in_the_ending": 1, "outer_planes_before_relaxing": "HoN, HoN at 2.4 Å", "on_the_relaxed_bare_face": "each element's outermost atom lies at a depth of 0.0 Å for Ho and 0.0 Å for N", "hse06_gap_eV": 0.83, "r2scan_rvv10_gap_without_spin_orbit_coupling_eV": 0.37, "spin_orbit_coupling_included": true, "bare_ionisation_energy_eV": 3.91, "bare_electron_affinity_eV": 3.08}, "film": {"formula": "CuTe", "space_group": "Pmmn", "lattice_lengths_A": [3.195, 3.984, 7.101], "face": "(001)", "cells_in_the_ending": 1, "outer_planes_before_relaxing": "Te, Cu at 1.7 Å, Cu at 2.2 Å", "on_the_relaxed_bare_face": "each element's outermost atom lies at a depth of 0.0 Å for Te and 1.7 Å for Cu", "note": "The lattice lengths are the unstrained crystal's, and the bare levels the strained film's.", "bare_work_function_eV": 4.84}, "fit": "8 cells of CuTe(001) on 9 of HoN(100), with [110] along [011], in 105.6 Å² and 244 atoms; the film is strained by +4.8% and −1.0% in the plane and −2.0% along its normal", "values": {"electron_barrier_eV": 0.59, "hole_barrier_eV": 0.24, "work_of_separation_J_per_m2": 0.55, "shortest_distance_across_A": 3.32, "interface_dipole_eV": 1.17}, "standard_errors": {"electron_barrier_eV": 0.2, "hole_barrier_eV": 0.2, "interface_dipole_eV": 0.2}, "definitions": {"electron_barrier_eV": "The substrate's conduction edge less the Fermi level.", "hole_barrier_eV": "The Fermi level less the substrate's valence edge.", "work_of_separation_J_per_m2": "The energy to part the interface into two relaxed slabs, with the film still strained.", "shortest_distance_across_A": "The shortest distance between an atom of the substrate and one of the film.", "interface_dipole_eV": "How far joining raises the film's levels against the substrate's, from where a common vacuum level puts them.", "standard_errors": "Rough allowances for tied endings, a field in a slab, charge in r²SCAN's bands or a semimetal's gap on the k-mesh. They aren't statistical, and leave out the method's own error."}, "search": ["the learned potential PET-MAD, with D3's dispersion, relaxed 32 placings, and has a work of separation of 0.84 J/m² for this one", "HoN ends, before relaxing and in one cell of its face, in HoN, HoN at 2.4 Å", "CuTe ends, before relaxing and in one cell of its face, in Te, Cu at 1.7 Å, Cu at 2.2 Å", "the potential has no spin, and was given Y in place of Ho"], "other_endings": [], "bonding": "shortest distance across 3.32 Å (Te–Ho, the film's atom first); contacts within 1.17 times their covalent radii and 0.7 Å of both atoms' shortest: Te–Ho 8.5 per nm² at 3.32–3.73 Å", "structure": {"cell_A": [[-10.276, 0.0, 0.0], [-3.425, -10.276, 0.0], [0.0, 0.0, 50.4]], "symbols": "Ho N Ho N Ho N Ho N Ho N Ho N Ho N Ho N Ho N Ho N Ho N Ho N Ho N Ho N Ho N Ho N Ho N Ho N Ho N Ho N Ho N Ho N Ho N Ho N Ho N Ho N Ho N Ho N Ho N Ho N Ho N Ho N Ho N Ho N Ho N Ho N Ho N Ho N Ho N Ho N Ho N Ho N Ho N Ho N Ho N Ho N Ho N Ho N Ho N Ho N Ho N Ho N Ho N Ho N Ho N Ho N Ho N Ho N Ho N Ho N Ho N Ho N Ho N Ho N Ho N Ho N Ho N Ho N Ho N Ho N Ho N Ho N Ho N Ho N Ho N Ho N Ho N Ho N Ho N Ho N Ho N Ho N Ho N Ho N Ho N Ho N Ho N Ho N Ho N Ho N Te Cu Cu Te Te Cu Cu Te Te Cu Cu Te Te Cu Cu Te Te Cu Cu Te Te Cu Cu Te Te Cu Cu Te Te Cu Cu Te Te Cu Cu Te Te Cu Cu Te Te Cu Cu Te Te Cu Cu Te Te Cu Cu Te Te Cu Cu Te Te Cu Cu Te Te Cu Cu Te", "substrate_atoms": 180, "positions_from_the_learned_potential_A": [[-8.56, -5.14, 7.41], [-10.28, -3.43, 7.46], [-10.27, -6.85, 9.81], [-8.57, -5.14, 9.79], [-8.56, -5.14, 12.28], [-10.28, -6.85, 12.28], [-10.28, -6.85, 14.7], [-8.56, -5.14, 14.7], [-8.56, -5.14, 17.12], [-10.28, -3.43, 17.12], [-10.28, -6.85, 19.55], [-8.56, -5.14, 19.55], [-8.56, -5.14, 21.97], [-10.28, -6.85, 21.97], [-10.28, -6.85, 24.39], [-8.56, -5.14, 24.39], [-8.56, -5.14, 26.89], [-10.28, -6.85, 26.86], [-10.28, -6.85, 29.33], [-8.56, -5.14, 29.19], [-8.56, -1.71, 7.41], [-0.0, -0.0, 7.46], [-10.27, -3.43, 9.81], [-8.57, -1.71, 9.79], [-8.56, -1.71, 12.28], [-10.28, -3.43, 12.28], [-10.28, -3.43, 14.7], [-8.56, -1.71, 14.7], [-8.56, -1.71, 17.12], [-0.0, -0.0, 17.12], [-10.28, -3.43, 19.55], [-8.56, -1.71, 19.55], [-8.56, -1.71, 21.97], [-10.28, -3.43, 21.97], [-10.28, -3.43, 24.39], [-8.56, -1.71, 24.39], [-8.57, -1.72, 26.88], [-10.27, -3.43, 26.87], [-10.28, -3.43, 29.35], [-8.57, -1.69, 29.17], [-5.14, -5.14, 7.41], [-6.86, -3.43, 7.46], [-6.85, -6.85, 9.81], [-5.14, -5.14, 9.79], [-5.14, -5.14, 12.28], [-6.85, -6.85, 12.28], [-6.85, -6.85, 14.7], [-5.14, -5.14, 14.7], [-5.14, -5.14, 17.12], [-6.85, -3.43, 17.12], [-6.85, -6.85, 19.55], [-5.14, -5.14, 19.55], [-5.14, -5.14, 21.97], [-6.85, -6.85, 21.97], [-6.85, -6.85, 24.39], [-5.14, -5.14, 24.39], [-5.14, -5.14, 26.87], [-6.85, -6.85, 26.86], [-6.85, -6.85, 29.34], [-5.13, -5.13, 29.16], [-5.14, -1.71, 7.41], [-6.86, -0.0, 7.46], [-6.85, -3.43, 9.81], [-5.14, -1.71, 9.79], [-5.14, -1.71, 12.28], [-6.85, -3.43, 12.28], [-6.85, -3.43, 14.7], [-5.14, -1.71, 14.7], [-5.14, -1.71, 17.12], [-6.85, -0.0, 17.12], [-6.85, -3.43, 19.55], [-5.14, -1.71, 19.55], [-5.14, -1.71, 21.97], [-6.85, -3.43, 21.97], [-6.85, -3.43, 24.39], [-5.14, -1.71, 24.39], [-5.14, -1.71, 26.88], [-6.86, -3.42, 26.87], [-6.85, -3.42, 29.34], [-5.14, -1.71, 29.17], [-8.56, -8.57, 7.41], [-10.28, -6.85, 7.46], [-6.85, -0.0, 9.81], [-8.57, -8.56, 9.79], [-8.56, -8.56, 12.28], [-6.85, 0.0, 12.28], [-6.85, 0.0, 14.7], [-8.56, -8.56, 14.7], [-8.56, -8.56, 17.12], [-10.28, -6.85, 17.12], [-6.85, 0.0, 19.55], [-8.56, -8.56, 19.55], [-8.56, -8.56, 21.97], [-6.85, 0.0, 21.97], [-6.85, 0.0, 24.39], [-8.56, -8.56, 24.39], [-8.56, -8.56, 26.87], [-6.85, -0.0, 26.84], [-10.28, -10.27, 29.3], [-8.57, -8.57, 29.16], [-11.99, -5.14, 7.41], [-3.43, -3.43, 7.46], [-3.42, -6.85, 9.81], [-1.72, -5.14, 9.79], [-1.71, -5.14, 12.28], [-3.43, -6.85, 12.28], [-3.43, -6.85, 14.7], [-1.71, -5.14, 14.7], [-1.71, -5.14, 17.12], [-3.43, -3.43, 17.12], [-3.43, -6.85, 19.55], [-1.71, -5.14, 19.55], [-1.71, -5.14, 21.97], [-3.43, -6.85, 21.97], [-3.43, -6.85, 24.39], [-1.71, -5.14, 24.39], [-11.98, -5.14, 26.87], [-3.43, -6.85, 26.86], [-3.43, -6.85, 29.33], [-1.73, -5.14, 29.17], [-1.71, -1.71, 7.41], [-3.43, -0.0, 7.46], [-3.42, -3.43, 9.81], [-1.72, -1.71, 9.79], [-1.71, -1.71, 12.28], [-3.43, -3.43, 12.28], [-3.43, -3.43, 14.7], [-1.71, -1.71, 14.7], [-1.71, -1.71, 17.12], [-3.43, -0.0, 17.12], [-3.43, -3.43, 19.55], [-1.71, -1.71, 19.55], [-1.71, -1.71, 21.97], [-3.43, -3.43, 21.97], [-3.43, -3.43, 24.39], [-1.71, -1.71, 24.39], [-1.71, -1.71, 26.88], [-3.43, -3.42, 26.84], [-3.43, -3.43, 29.3], [-1.7, -1.72, 29.17], [-5.14, -8.57, 7.41], [-6.86, -6.85, 7.46], [-3.42, -0.0, 9.81], [-5.14, -8.56, 9.79], [-5.14, -8.56, 12.28], [-3.43, 0.0, 12.28], [-3.43, 0.0, 14.7], [-5.14, -8.56, 14.7], [-5.14, -8.56, 17.12], [-6.85, -6.85, 17.12], [-3.43, 0.0, 19.55], [-5.14, -8.56, 19.55], [-5.14, -8.56, 21.97], [-3.43, 0.0, 21.97], [-3.43, 0.0, 24.39], [-5.14, -8.56, 24.39], [-5.14, -8.56, 26.89], [-6.85, -10.27, 26.88], [-3.43, -0.01, 29.34], [-5.14, -8.55, 29.19], [-11.99, -8.57, 7.41], [-3.43, -6.85, 7.46], [-10.27, -0.0, 9.81], [-11.99, -8.56, 9.79], [-11.99, -8.56, 12.28], [0.0, 0.0, 12.28], [0.0, 0.0, 14.7], [-11.99, -8.56, 14.7], [-11.99, -8.56, 17.12], [-3.43, -6.85, 17.12], [0.0, 0.0, 19.55], [-11.99, -8.56, 19.55], [-11.99, -8.56, 21.97], [0.0, 0.0, 21.97], [0.0, 0.0, 24.39], [-11.99, -8.56, 24.39], [-11.99, -8.56, 26.87], [-3.43, -10.27, 26.86], [-3.42, -10.27, 29.34], [-11.98, -8.56, 29.16], [-6.0, -2.9, 42.99], [-4.49, -4.18, 41.29], [-7.06, -4.18, 40.91], [-5.57, -5.47, 39.23], [-6.03, -2.89, 36.18], [-4.54, -4.23, 34.56], [-7.09, -4.22, 34.16], [-5.59, -5.52, 32.45], [-3.86, -0.33, 42.99], [-2.35, -1.61, 41.29], [-4.92, -1.61, 40.91], [-3.43, -2.9, 39.23], [-3.84, -0.34, 36.17], [-2.34, -1.61, 34.5], [-4.93, -1.63, 34.15], [-3.46, -2.94, 32.49], [-11.13, -2.9, 42.99], [-9.63, -4.18, 41.29], [-1.92, -4.18, 40.91], [-10.7, -5.47, 39.23], [-11.14, -2.9, 36.17], [-9.63, -4.19, 34.55], [-1.95, -4.21, 34.15], [-10.71, -5.5, 32.47], [-5.14, -8.04, 42.99], [-3.64, -9.32, 41.29], [-6.2, -9.32, 40.91], [-1.28, -0.33, 39.23], [-5.12, -8.04, 36.24], [-3.64, -9.31, 34.53], [-6.19, -9.28, 34.16], [-1.29, -0.3, 32.44], [-8.99, -0.33, 42.99], [-7.49, -1.61, 41.29], [-10.06, -1.61, 40.91], [-8.56, -2.9, 39.23], [-8.99, -0.34, 36.17], [-7.52, -1.64, 34.49], [-10.06, -1.61, 34.11], [-8.6, -2.96, 32.42], [-3.0, -5.47, 42.99], [-11.77, -6.75, 41.29], [-4.06, -6.75, 40.91], [-12.85, -8.04, 39.23], [-3.0, -5.45, 36.23], [-11.79, -6.76, 34.58], [-4.05, -6.76, 34.18], [-12.83, -8.0, 32.46], [-10.28, -8.04, 42.99], [-8.77, -9.32, 41.29], [-11.34, -9.32, 40.91], [-6.42, -0.33, 39.23], [-10.27, -8.04, 36.22], [-8.76, -9.3, 34.55], [-11.33, -9.32, 34.15], [-6.39, -0.31, 32.48], [-8.14, -5.47, 42.99], [-6.63, -6.75, 41.29], [-9.2, -6.75, 40.91], [-7.71, -8.04, 39.23], [-8.15, -5.48, 36.25], [-6.61, -6.74, 34.6], [-9.2, -6.73, 34.18], [-7.68, -7.99, 32.48]], "relaxed_positions_A": [[-8.56, -5.14, 7.41], [-10.28, -3.43, 7.46], [-10.27, -6.85, 9.81], [-8.57, -5.14, 9.79], [-8.56, -5.14, 12.28], [-10.28, -6.85, 12.28], [-10.28, -6.85, 14.7], [-8.56, -5.14, 14.7], [-8.56, -5.14, 17.12], [-10.28, -3.43, 17.12], [-10.28, -6.85, 19.55], [-8.56, -5.14, 19.55], [-8.56, -5.14, 21.97], [-10.28, -6.85, 21.97], [-10.28, -6.85, 24.39], [-8.56, -5.14, 24.39], [-8.56, -5.14, 26.82], [-10.28, -6.85, 26.83], [-10.27, -6.85, 29.21], [-8.56, -5.14, 29.12], [-8.56, -1.71, 7.41], [-0.0, -0.0, 7.46], [-10.27, -3.43, 9.81], [-8.57, -1.71, 9.79], [-8.56, -1.71, 12.28], [-10.28, -3.43, 12.28], [-10.28, -3.43, 14.7], [-8.56, -1.71, 14.7], [-8.56, -1.71, 17.12], [0.0, 0.0, 17.12], [-10.28, -3.43, 19.55], [-8.56, -1.71, 19.55], [-8.56, -1.71, 21.97], [-10.28, -3.43, 21.97], [-10.28, -3.43, 24.39], [-8.56, -1.71, 24.39], [-8.56, -1.71, 26.82], [-10.27, -3.43, 26.83], [-10.28, -3.42, 29.22], [-8.57, -1.69, 29.11], [-5.14, -5.14, 7.41], [-6.86, -3.43, 7.46], [-6.85, -6.85, 9.81], [-5.14, -5.14, 9.79], [-5.14, -5.14, 12.28], [-6.85, -6.85, 12.28], [-6.85, -6.85, 14.7], [-5.14, -5.14, 14.7], [-5.14, -5.14, 17.12], [-6.85, -3.43, 17.12], [-6.85, -6.85, 19.55], [-5.14, -5.14, 19.55], [-5.14, -5.14, 21.97], [-6.85, -6.85, 21.97], [-6.85, -6.85, 24.39], [-5.14, -5.14, 24.39], [-5.14, -5.14, 26.82], [-6.85, -6.85, 26.83], [-6.85, -6.85, 29.22], [-5.13, -5.13, 29.1], [-5.14, -1.71, 7.41], [-6.86, -0.0, 7.46], [-6.85, -3.43, 9.81], [-5.14, -1.71, 9.79], [-5.14, -1.71, 12.28], [-6.85, -3.43, 12.28], [-6.85, -3.43, 14.7], [-5.14, -1.71, 14.7], [-5.14, -1.71, 17.12], [-6.85, 0.0, 17.12], [-6.85, -3.43, 19.55], [-5.14, -1.71, 19.55], [-5.14, -1.71, 21.97], [-6.85, -3.43, 21.97], [-6.85, -3.43, 24.39], [-5.14, -1.71, 24.39], [-5.14, -1.71, 26.82], [-6.85, -3.42, 26.84], [-6.85, -3.42, 29.22], [-5.14, -1.72, 29.11], [-8.56, -8.57, 7.41], [-10.28, -6.85, 7.46], [-6.85, -0.0, 9.81], [-8.57, -8.56, 9.79], [-8.56, -8.56, 12.28], [-6.85, 0.0, 12.28], [-6.85, 0.0, 14.7], [-8.56, -8.56, 14.7], [-8.56, -8.56, 17.12], [-10.28, -6.85, 17.12], [-6.85, 0.0, 19.55], [-8.56, -8.56, 19.55], [-8.56, -8.56, 21.97], [-6.85, 0.0, 21.97], [-6.85, 0.0, 24.39], [-8.56, -8.56, 24.39], [-8.56, -8.56, 26.82], [-6.85, -0.0, 26.81], [-10.28, -10.27, 29.21], [-8.57, -8.57, 29.1], [-11.99, -5.14, 7.41], [-3.43, -3.43, 7.46], [-3.42, -6.85, 9.81], [-1.72, -5.14, 9.79], [-1.71, -5.14, 12.28], [-3.43, -6.85, 12.28], [-3.43, -6.85, 14.7], [-1.71, -5.14, 14.7], [-1.71, -5.14, 17.12], [-3.43, -3.43, 17.12], [-3.43, -6.85, 19.55], [-1.71, -5.14, 19.55], [-1.71, -5.14, 21.97], [-3.43, -6.85, 21.97], [-3.43, -6.85, 24.39], [-1.71, -5.14, 24.39], [-11.99, -5.14, 26.82], [-3.43, -6.85, 26.83], [-3.43, -6.85, 29.21], [-1.73, -5.14, 29.11], [-1.71, -1.71, 7.41], [-3.43, -0.0, 7.46], [-3.42, -3.43, 9.81], [-1.72, -1.71, 9.79], [-1.71, -1.71, 12.28], [-3.43, -3.43, 12.28], [-3.43, -3.43, 14.7], [-1.71, -1.71, 14.7], [-1.71, -1.71, 17.12], [-3.43, 0.0, 17.12], [-3.43, -3.43, 19.55], [-1.71, -1.71, 19.55], [-1.71, -1.71, 21.97], [-3.43, -3.43, 21.97], [-3.43, -3.43, 24.39], [-1.71, -1.71, 24.39], [-1.71, -1.71, 26.82], [-3.43, -3.42, 26.81], [-3.42, -3.43, 29.21], [-1.71, -1.73, 29.11], [-5.14, -8.57, 7.41], [-6.86, -6.85, 7.46], [-3.42, -0.0, 9.81], [-5.14, -8.56, 9.79], [-5.14, -8.56, 12.28], [-3.43, 0.0, 12.28], [-3.43, 0.0, 14.7], [-5.14, -8.56, 14.7], [-5.14, -8.56, 17.12], [-6.85, -6.85, 17.12], [-3.43, 0.0, 19.55], [-5.14, -8.56, 19.55], [-5.14, -8.56, 21.97], [-3.43, 0.0, 21.97], [-3.43, 0.0, 24.39], [-5.14, -8.56, 24.39], [-5.14, -8.56, 26.82], [-6.85, -10.28, 26.84], [-3.43, -0.0, 29.22], [-5.14, -8.55, 29.12], [-11.99, -8.57, 7.41], [-3.43, -6.85, 7.46], [-10.27, -0.0, 9.81], [-11.99, -8.56, 9.79], [-11.99, -8.56, 12.28], [0.0, 0.0, 12.28], [0.0, 0.0, 14.7], [-11.99, -8.56, 14.7], [-11.99, -8.56, 17.12], [-3.43, -6.85, 17.12], [0.0, 0.0, 19.55], [-11.99, -8.56, 19.55], [-11.99, -8.56, 21.97], [0.0, 0.0, 21.97], [0.0, 0.0, 24.39], [-11.99, -8.56, 24.39], [-11.99, -8.57, 26.82], [-3.43, -10.27, 26.83], [-3.42, -10.28, 29.22], [-11.97, -8.57, 29.1], [-6.0, -2.91, 43.21], [-4.49, -4.19, 41.52], [-7.06, -4.19, 41.13], [-5.57, -5.47, 39.45], [-6.09, -2.88, 36.18], [-4.62, -4.28, 34.6], [-7.18, -4.26, 34.17], [-5.63, -5.52, 32.48], [-3.86, -0.34, 43.21], [-2.35, -1.62, 41.52], [-4.92, -1.62, 41.13], [-3.43, -2.9, 39.45], [-3.8, -0.34, 36.14], [-2.36, -1.62, 34.44], [-4.95, -1.64, 34.16], [-3.53, -2.99, 32.5], [-11.13, -2.91, 43.21], [-9.63, -4.19, 41.52], [-1.92, -4.19, 41.13], [-10.7, -5.47, 39.45], [-11.22, -2.91, 36.16], [-9.71, -4.24, 34.58], [-2.02, -4.26, 34.13], [-10.74, -5.53, 32.46], [-5.14, -8.04, 43.21], [-3.64, -9.33, 41.52], [-6.2, -9.33, 41.13], [-1.28, -0.34, 39.45], [-5.05, -8.03, 36.27], [-3.56, -9.25, 34.54], [-6.1, -9.24, 34.17], [-1.22, -0.26, 32.47], [-8.99, -0.34, 43.21], [-7.49, -1.62, 41.52], [-10.06, -1.62, 41.13], [-8.56, -2.9, 39.45], [-8.94, -0.32, 36.14], [-7.53, -1.64, 34.44], [-10.08, -1.63, 34.14], [-8.65, -3.0, 32.46], [-3.0, -5.47, 43.21], [-11.77, -6.76, 41.52], [-4.06, -6.76, 41.13], [-12.85, -8.04, 39.45], [-3.04, -5.45, 36.27], [-11.76, -6.74, 34.66], [-4.05, -6.74, 34.17], [-12.78, -7.93, 32.46], [-10.28, -8.04, 43.21], [-8.77, -9.33, 41.52], [-11.34, -9.33, 41.13], [-6.42, -0.34, 39.45], [-10.19, -8.03, 36.24], [-8.69, -9.25, 34.54], [-11.27, -9.25, 34.14], [-6.37, -0.28, 32.49], [-8.14, -5.47, 43.21], [-6.63, -6.76, 41.52], [-9.2, -6.76, 41.13], [-7.71, -8.04, 39.45], [-8.2, -5.49, 36.29], [-6.59, -6.72, 34.67], [-9.16, -6.72, 34.14], [-7.59, -7.96, 32.48]], "largest_force_eV_per_A": 0.047}, "notes_on_the_results": {"known_limit": "Against measurements of liquid metals on crystals with a gap, this method's works of separation did worse than predicting no change. They are those of ideal, clean faces, and can be many times the measured ones, above all on diamond, SiC and nitrides. Where our DFT code holds a lanthanide's 4f shell in the core, it uses pslibrary's PAW files with an added f projector. That projector was set by agreement with VASP, so a repeat in VASP isn't wholly independent. ", "warnings": ["The Fermi level has reached r²SCAN's own valence band, whose carriers hold it back, so the barriers are less sure. The edges are read just behind the relaxed atoms."]}, "run_times": ["structure search with the learned potential PET-MAD and D3 (244 atoms): 249 s on 16 vCPUs (AMD EPYC).", "r²SCAN+rVV10 potentials and edges of a bulk crystal in our DFT code (2 atoms): 5 s on 16 vCPUs (AMD EPYC).", "HSE06 band edges of a bulk crystal in our DFT code (2 atoms): 7 s on 16 vCPUs (AMD EPYC).", "r²SCAN+rVV10 relaxation of a slab in our DFT code, 3 runs (64 to 244 atoms): 98 to 1,253 s each on 16 vCPUs (AMD EPYC).", "r²SCAN+rVV10 single point of a slab in our DFT code (244 atoms): 683 s on 60 vCPUs (Intel Xeon).", "r²SCAN+rVV10 single point of a slab in our DFT code, 2 runs (64 to 180 atoms): 121 to 473 s each on 16 vCPUs (AMD EPYC)."]}